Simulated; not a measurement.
{"series": "Core-level shifts of the host's atoms around a guest on a site of Si next to a vacancy of O in zircon, ZrSiO₄", "what_changes": "the guest and the charge, and with them at times the shape or the kind of site", "about": "These values are gathered from the members' own records, and the series may have further members that aren't given here. A pair of members is compared in the methods that have both. The methods disagree on it if two put it in opposite orders, each by more than any stated margin, and it's otherwise too close to tell if one is within that margin. Signs are counted likewise. A percentage is null where the mean size is within the margin. Agreement between methods doesn't show that they're right.", "quantities": [{"quantity": "the O 1s shift of any O that is bonded to H, or else of the defect's own O, or else of the one whose bonds it changes most, or if our count of bonds finds none, of the one within 5.5 Å that has the largest initial-state shift, against its own site in the perfect crystal (or, if it's on none, the mean of the sites), in eV", "methods_and_checks": ["Each is a ΔSCF shift in VASP, with a whole core hole, on r²SCAN's structure in a cell of 180 sites, and is positive for a higher binding energy. A small v is a vacancy. This method missed its lab check: r²SCAN's shifts of hosts' atoms were a mean 56% off those measured for the same bonds at surfaces, at interfaces and in films, mostly too large at charged defects and too small at neutral ones, and its shifts of guests were 89% off. That of Si–H in silicon had the wrong sign, and no metal's line was checked."], "members": [{"member": "Al_Si–v_O(+1)", "note": "The O is on or near a site of its own, 1.7 Å from the nearest part of the defect, and has 1 Al at 1.72 Å and 2 Zr at 2.04 to 2.28 Å. Another O's initial-state shift in r²SCAN is the other way, +0.70 eV against this one's -0.63.", "r²SCAN": -0.84, "HSE06": -0.85, "PBEsol": -0.79}, {"member": "P_Si–v_O(+1)", "note": "The O is on or near a site of its own, 1.6 Å from the nearest part of the defect, and has 1 P at 1.60 Å and 2 Zr at 2.28 Å.", "r²SCAN": 0.61, "HSE06": 0.6, "PBEsol": 0.59}, {"member": "P_Si–v_O(-3)", "note": "The O is on or near a site of its own, 1.5 Å from the nearest part of the defect, and has 1 P at 1.68 Å and 2 Zr at 2.16 to 2.36 Å.", "r²SCAN": -1.2, "HSE06": -1.28, "PBEsol": -1.14}], "agreement": {"margin": 0.1, "all methods": {"on_each_member's_sign": {"agree": 3, "disagree": 0}, "on_each_pair's_order": {"agree": 3, "disagree": 0}}, "HSE06 against r²SCAN": {"on_each_member's_sign": {"agree": 3, "disagree": 0}, "on_each_pair's_order": {"agree": 3, "disagree": 0}, "mean_difference": -0.0333, "mean_absolute_difference_as_percent_of_the_mean_size": 3.8, "mean_absolute_difference_in_changes_between_members_as_percent_of_their_mean_size": 3.9}, "PBEsol against r²SCAN": {"on_each_member's_sign": {"agree": 3, "disagree": 0}, "on_each_pair's_order": {"agree": 3, "disagree": 0}, "mean_difference": 0.03, "mean_absolute_difference_as_percent_of_the_mean_size": 4.9, "mean_absolute_difference_in_changes_between_members_as_percent_of_their_mean_size": 4.4}}}, {"quantity": "the Zr 3d shift of the defect's own Zr, or else of the one whose bonds it changes most, or if our count of bonds finds none, of the one within 5.5 Å that has the largest initial-state shift, against its own site in the perfect crystal (or, if it's on none, the mean of the sites), in eV", "methods_and_checks": ["Each is a ΔSCF shift in VASP, with a whole core hole, on r²SCAN's structure in a cell of 180 sites, and is positive for a higher binding energy. A small v is a vacancy. This method missed its lab check: r²SCAN's shifts of hosts' atoms were a mean 56% off those measured for the same bonds at surfaces, at interfaces and in films, mostly too large at charged defects and too small at neutral ones, and its shifts of guests were 89% off. That of Si–H in silicon had the wrong sign, and no metal's line was checked."], "members": [{"member": "Al_Si–v_O(+1)", "note": "The Zr is on or near a site of its own, 2.3 Å from the nearest part of the defect, and has 7 O at 2.02 to 2.28 Å.", "r²SCAN": 0.5, "HSE06": 0.53, "PBEsol": 0.5}, {"member": "P_Si–v_O(+1)", "note": "The Zr is on or near a site of its own, 2.2 Å from the nearest part of the defect, and has 7 O at 2.06 to 2.27 Å.", "r²SCAN": 0.36, "HSE06": 0.4, "PBEsol": 0.33}, {"member": "P_Si–v_O(-3)", "note": "The Zr is on or near a site of its own, 2.4 Å from the nearest part of the defect, and has 7 O at 2.18 to 2.51 Å and 1 P at 2.40 Å. With the hole the far atoms feel only part of the charge that they do of a hole in the perfect crystal (72% in PBEsol). So some charge may have fallen towards that hole, or another final state may lie close by, and this shift is less sure.", "r²SCAN": -2.75, "HSE06": -2.92, "PBEsol": -2.56}], "agreement": {"margin": 0.1, "all methods": {"on_each_member's_sign": {"agree": 3, "disagree": 0}, "on_each_pair's_order": {"agree": 3, "disagree": 0}}, "HSE06 against r²SCAN": {"on_each_member's_sign": {"agree": 3, "disagree": 0}, "on_each_pair's_order": {"agree": 3, "disagree": 0}, "mean_difference": -0.0333, "mean_absolute_difference_as_percent_of_the_mean_size": 6.6, "mean_absolute_difference_in_changes_between_members_as_percent_of_their_mean_size": 6.5}, "PBEsol against r²SCAN": {"on_each_member's_sign": {"agree": 3, "disagree": 0}, "on_each_pair's_order": {"agree": 3, "disagree": 0}, "mean_difference": 0.0533, "mean_absolute_difference_as_percent_of_the_mean_size": 6.1, "mean_absolute_difference_in_changes_between_members_as_percent_of_their_mean_size": 6.8}}}]}